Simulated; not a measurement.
{"formula": "Ba2SnSe2S2", "space_group": "P2_1/m", "property": "Bader charges", "method": {"name": "r²SCAN+rVV10, with Bader's analysis of the density", "program": "our DFT code", "known_error": "In our tests on over 100 crystals, our DFT code's and VASP's mean charges of an element differed by 0.01 e in the median, and by about 0.3 e at most, in perchlorates, where our DFT code's match a calculation with all the electrons."}, "notes": ["A Bader charge is not an oxidation state: in a salt it's usually smaller, and in an alloy it also counts how the atoms share the space.", "Our own script averages the atoms' charges, and gives any maximum of the density on a bond between two like atoms of a non-metal or metalloid to those atoms.", "The values leave out spin–orbit coupling.", "The remaining notes are on the crystal's structure and ground state.", "The gap in r²SCAN+rVV10 is typically 20 to 30% too narrow, by our tests."], "structure": {"cell": {"a": 7.283, "b": 6.977, "c": 8.894, "beta": 108.18}, "sites": [["Ba", "2e", 0.2187, 0.25, 0.0555], ["Ba", "2e", 0.2428, 0.25, 0.5591], ["Sn", "2e", 0.7717, 0.25, 0.197], ["Se", "2e", 0.587, 0.25, 0.3917], ["Se", "2e", 0.5947, 0.25, 0.906], ["S", "4f", 0.0025, 0.0096, 0.7434]], "relaxed_in": "r²SCAN+rVV10", "starting_structure": "a guess, made by putting other elements into another crystal's structure, and relaxing or resizing it with learned potentials"}, "values": {"mean_charges_e": {"Ba": 1.5, "Sn": 1.37, "Se": -1.05, "S": -1.14}, "mean_basin_volumes_Å3": {"Ba": 27.3, "Sn": 18.4, "Se": 39.7, "S": 31.1}}, "ground_state": {"method": "r²SCAN+rVV10", "program": "our DFT code", "energy_above_hull_meV_per_atom": 0, "magnetic_order": "none"}, "run_times": {"this_property": ["Our DFT code, r²SCAN+rVV10 single point with Bader charges (14 atoms, 96 k-points): 16 s on 16 vCPUs (AMD EPYC)."]}}